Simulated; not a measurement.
{"series": "Adsorption of H2 on layered materials", "what_changes": "the material", "about": "These values are gathered from the members' own records, and the series may have further members that aren't given here. A pair of members is compared in the methods that have both. The methods disagree on it if two put it in opposite orders, each by more than any stated margin, and it's otherwise too close to tell if one is within that margin. Signs are counted likewise. A percentage is null where the mean size is within the margin. Agreement between methods doesn't show that they're right.", "quantities": [{"quantity": "adsorption energy, in eV", "methods_and_checks": ["Plane-wave PAW DFT, with one adsorbate in a periodic slab's cell. A learned potential proposed the poses, r²SCAN+rVV10 relaxed the best, and the other functionals took its lowest structure, which they relaxed again on metals and left as it was elsewhere, so another form may be lower in them. Each value is for the lowest structure found in which the adsorbate stays whole, counted from the clean slab and the free adsorbate, and is negative for binding. A member that reacted in every start, or in effect in its lowest structure, is missing. Reactions weren't searched for and no barrier was calculated, so a member with no remark on a lower product may be only metastable too. Members can also differ in their cell, as each one's coverage shows, and unlike surfaces in their slab's thickness and in how fully they're ended."], "members": [{"member": "a free sheet of graphene", "note": "0.8 per nm²; no bond to the surface", "r²SCAN+rVV10": -0.05, "rev-vdW-DF2": -0.05, "RPBE-D3": -0.07}, {"member": "a free monolayer of h-BN", "note": "0.7 per nm²; no bond to the surface; its class is unchecked against measurements", "r²SCAN+rVV10": -0.04, "rev-vdW-DF2": -0.05, "RPBE-D3": -0.06, "HSE06-D3": -0.06, "ωB97M-V": -0.05}, {"member": "a free monolayer of MoS₂", "note": "0.7 per nm²; no bond to the surface; its class is unchecked against measurements", "r²SCAN+rVV10": -0.03, "rev-vdW-DF2": -0.04, "RPBE-D3": -0.06, "HSE06-D3": -0.06, "ωB97M-V": -0.05}, {"member": "a free monolayer of WS₂", "note": "0.7 per nm²; no bond to the surface; its class is unchecked against measurements", "r²SCAN+rVV10": -0.03, "rev-vdW-DF2": -0.04, "RPBE-D3": -0.06, "HSE06-D3": -0.07, "ωB97M-V": -0.05}, {"member": "a free monolayer of WSe₂", "note": "0.7 per nm²; no bond to the surface; its class is unchecked against measurements", "r²SCAN+rVV10": -0.03, "rev-vdW-DF2": -0.04, "RPBE-D3": -0.06, "HSE06-D3": -0.07, "ωB97M-V": -0.05}], "agreement": {"margin": 0.05, "all methods": {"on_each_member's_sign": {"agree": 0, "disagree": 0, "too_close_to_tell": 5}, "on_each_pair's_order": {"agree": 0, "disagree": 0, "too_close_to_tell": 10}}, "rev-vdW-DF2 against r²SCAN+rVV10": {"on_each_member's_sign": {"agree": 0, "disagree": 0, "too_close_to_tell": 5}, "on_each_pair's_order": {"agree": 0, "disagree": 0, "too_close_to_tell": 10}, "mean_difference": -0.008, "mean_absolute_difference_as_percent_of_the_mean_size": null, "mean_absolute_difference_in_changes_between_members_as_percent_of_their_mean_size": null}, "RPBE-D3 against r²SCAN+rVV10": {"on_each_member's_sign": {"agree": 0, "disagree": 0, "too_close_to_tell": 5}, "on_each_pair's_order": {"agree": 0, "disagree": 0, "too_close_to_tell": 10}, "mean_difference": -0.026, "mean_absolute_difference_as_percent_of_the_mean_size": null, "mean_absolute_difference_in_changes_between_members_as_percent_of_their_mean_size": null}, "HSE06-D3 against r²SCAN+rVV10": {"on_each_member's_sign": {"agree": 0, "disagree": 0, "too_close_to_tell": 4}, "on_each_pair's_order": {"agree": 0, "disagree": 0, "too_close_to_tell": 6}, "mean_difference": -0.0325, "mean_absolute_difference_as_percent_of_the_mean_size": null, "mean_absolute_difference_in_changes_between_members_as_percent_of_their_mean_size": null}, "ωB97M-V against r²SCAN+rVV10": {"on_each_member's_sign": {"agree": 0, "disagree": 0, "too_close_to_tell": 4}, "on_each_pair's_order": {"agree": 0, "disagree": 0, "too_close_to_tell": 6}, "mean_difference": -0.0175, "mean_absolute_difference_as_percent_of_the_mean_size": null, "mean_absolute_difference_in_changes_between_members_as_percent_of_their_mean_size": null}}}]}